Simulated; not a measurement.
{"material": "C2/m TaAs₂(20-1) on P6₃mc BeO(10-10)", "family": "metals on semiconductors and insulators", "design": {"substrate": "BeO", "film": "TaAs2", "fit": 1}, "method": "One abrupt interface between two stoichiometric slabs in vacuum, at 0 K, with the film strained to the substrate. Indices are on the axes of each space group's standard setting. Each crystal was relaxed beforehand in r²SCAN+rVV10 in VASP. The learned potential PET-MAD ranked its faces and endings, and with D3 chose the arrangement, and but for magnetic metals and some other magnets set the film's thinning and inner displacements and each slab's far face, which DFT holds as they are. r²SCAN+rVV10 in our DFT code (PAW, 480 eV, dipole correction) relaxed up to 6 Å on each side of the interface, and the same atoms of each slab alone, for up to three pairs of endings. The values are those of the pair with the highest work of separation less the cost of its two cuts, which is the potential's less what the bare slabs gain in DFT. Band edges are those of the unstrained bulk crystals in HSE06, plus any spin–orbit shift from r²SCAN in VASP, lined up by the atoms' potentials in each slab's middle, and followed to the interface along any field there.", "check_against_measurements": {"summary": "The barriers were compared with published measurements on 249 pairs, whatever face was measured and with a pair's two barriers related by its measured gap, and were 0.45 eV off for electrons and 0.53 for holes (root mean square), with the largest misses on wide gaps. Their differences between two substrates under one metal beat predicting none, though for electrons only narrowly without the gaps of over 5 eV, but those between two metals on one substrate didn't: they were 0.44 eV off against 0.38, though 70% of those measured at 0.2 eV or more had the right sign. The works were compared with those of 62 pairs, mostly from liquid drops on ceramics or glass and then raised by 28% (the median by which the solid metals' calculated surface energies exceed their liquids' measured surface tensions), and were 0.76 J/m² too high on average, most of all on nitrides, SiC and diamond, and their differences were worse than predicting none (1.04 against 0.54 J/m²). The dipole is unchecked. Where two metals' barriers were calculated to differ by 0.65 eV or more, the measured difference was typically a third of that, so a ranking of metals is the calculation's, and may not hold in real contacts. The 25 electron barriers that were calculated at 0.6 eV or less, with 1.5 eV or more for holes, were 0.5 eV too low on average. About a fifth of the library was added after this comparison: most of its magnets, ordered alloys and semimetals, every crystal of over 24 atoms, and those with Pr, Nd or a noble gas. Eleven electron barriers with those metals, seven of them Cr's, were then 0.77 eV off, or 0.43 without Cr on BN, which was 2.2 eV too low. Three more were stopped unfinished.", "properties": {"electron barrier": {"bar": "missed, with an error in a change of substrate of 0.63 eV, against a bar of 0.40 and 1.31 for predicting no change", "least_change_taken_as_resolved": "0.65 eV"}, "hole barrier": {"bar": "missed, with an error in a change of substrate of 0.80 eV, against a bar of 0.40 and 1.71 for predicting no change", "least_change_taken_as_resolved": "0.8 eV"}}, "failed": {"a barrier's change between two metals on one substrate": "an error of 0.44 eV, against a bar of 0.40 and 0.38 for predicting no change", "work of separation": "an error in a change of 1.04 J/m², against a bar of 0.45 and 0.54 for predicting no change"}}, "known_limit": "Against measurements of liquid metals on crystals with a gap, this method's works of separation did worse than predicting no change. They are those of ideal, clean faces, and can be many times the measured ones, above all on diamond, SiC and nitrides.", "warnings": ["Nothing tests how far the two crystals would react in time, or whether this interface could be grown. Other faces, endings or oxygen contents can give very different values."], "caution": "Some of these results are doubtful; see the notes after them.", "substrate": {"formula": "BeO", "space_group": "P6_3mc", "lattice_lengths_A": [2.689, 2.689, 4.366], "face": "(10-10)", "cells_in_the_ending": 1, "outer_planes_before_relaxing": "BeO, BeO at 0.8 Å, BeO at 2.3 Å", "on_the_relaxed_bare_face": "each element's outermost atom lies at a depth of 0.0 Å for O and 0.2 Å for Be", "hse06_gap_eV": 9.59, "r2scan_rvv10_gap_without_spin_orbit_coupling_eV": 8.51, "spin_orbit_coupling_included": false, "bare_ionisation_energy_eV": 8.48, "bare_electron_affinity_eV": -1.12}, "film": {"formula": "TaAs2", "space_group": "C2/m", "lattice_lengths_A": [9.348, 3.406, 7.78], "face": "(20-1)", "cells_in_the_ending": 1, "outer_planes_before_relaxing": "As₂, Ta at 0.8 Å, Ta at 1.9 Å, As₂ at 2.6 Å", "on_the_relaxed_bare_face": "each element's outermost atom lies at a depth of 0.0 Å for As and 0.9 Å for Ta", "note": "The lattice lengths are the unstrained crystal's, and the bare levels the strained film's.", "bare_work_function_eV": 5.15}, "fit": "2 cells of TaAs₂(20-1) on 4 of BeO(10-10), with [010] along [2-42-3], in 47.0 Å² and 148 atoms; the film is strained by +3.2% and −1.8% in the plane and −0.1% along its normal", "values": {"electron_barrier_eV": 5.97, "hole_barrier_eV": 3.63, "work_of_separation_J_per_m2": 0.49, "shortest_distance_across_A": 2.47, "interface_dipole_eV": 0.3}, "standard_errors": {}, "definitions": {"electron_barrier_eV": "The substrate's conduction edge less the Fermi level.", "hole_barrier_eV": "The Fermi level less the substrate's valence edge.", "work_of_separation_J_per_m2": "The energy to part the interface into two relaxed slabs, with the film still strained.", "shortest_distance_across_A": "The shortest distance between an atom of the substrate and one of the film.", "interface_dipole_eV": "How far joining raises the film's levels against the substrate's, from where a common vacuum level puts them."}, "search": ["the learned potential PET-MAD, with D3's dispersion, relaxed 32 placings, and has a work of separation of 0.82 J/m² for this one", "BeO ends, before relaxing and in one cell of its face, in BeO, BeO at 0.8 Å, BeO at 2.3 Å", "TaAs₂ ends, before relaxing and in one cell of its face, in As₂, Ta at 0.8 Å, Ta at 1.9 Å, As₂ at 2.6 Å"], "other_endings": [], "bonding": "shortest distance across 2.47 Å (As–Be, the film's atom first); contacts within 1.17 times their covalent radii and 0.7 Å of both atoms' shortest: As–Be 2.1 per nm² at 2.47 Å", "structure": {"cell_A": [[5.377, 4.366, 0.0], [-5.377, 4.366, 0.0], [0.0, 0.0, 43.2]], "symbols": "Be O Be O Be O Be O Be O Be O Be O Be O Be O Be O Be O Be O Be O Be O Be O Be O Be O Be O Be O Be O Be O Be O Be O Be O Be O Be O Be O Be O Be O Be O Be O Be O Be O Be O Be O Be O Be O Be O Be O Be O Be O Be O Be O Be O Be O Be O Be O Be O Be O Be O Be O Be O Be O Be O Be O Be O As As Ta Ta As As As As Ta Ta As As As As Ta Ta As As As As Ta Ta As As As As Ta Ta As As As As Ta Ta As As", "substrate_atoms": 112, "positions_from_the_learned_potential_A": [[-0.0, 8.59, 7.44], [-0.0, 7.11, 7.22], [-1.35, 6.56, 7.85], [-1.35, 4.9, 7.92], [4.03, 4.35, 9.54], [-1.35, 7.09, 9.51], [-0.0, 6.56, 10.26], [-0.0, 4.9, 10.27], [-0.0, 8.73, 11.82], [-0.0, 7.08, 11.82], [-1.34, 6.55, 12.6], [-1.34, 4.9, 12.6], [4.03, 4.37, 14.15], [-1.34, 7.08, 14.15], [-0.0, 6.55, 14.93], [-0.0, 4.9, 14.93], [-0.0, 8.73, 16.48], [-0.0, 7.08, 16.48], [-1.34, 6.55, 17.26], [-1.34, 4.9, 17.26], [4.03, 4.37, 18.8], [-1.34, 7.08, 18.82], [-2.7, 6.54, 19.53], [-2.68, 4.91, 19.55], [-5.34, 4.36, 21.13], [0.0, 7.09, 21.16], [-1.36, 6.46, 21.6], [-1.35, 4.95, 21.82], [2.69, 4.23, 7.44], [2.69, 2.74, 7.22], [1.34, 2.2, 7.85], [-4.04, 4.9, 7.92], [1.34, 4.35, 9.54], [1.34, 2.72, 9.51], [2.69, 2.19, 10.26], [-2.69, 4.9, 10.27], [2.69, 4.37, 11.82], [2.69, 2.72, 11.82], [1.34, 2.18, 12.6], [-4.03, 4.9, 12.6], [1.34, 4.37, 14.15], [1.34, 2.72, 14.15], [-2.69, 6.55, 14.93], [-2.69, 4.9, 14.93], [2.69, 4.37, 16.48], [2.69, 2.72, 16.48], [1.34, 2.18, 17.26], [-4.03, 4.9, 17.26], [1.34, 4.37, 18.8], [1.35, 2.72, 18.81], [0.01, 2.17, 19.53], [-0.02, 0.54, 19.56], [2.65, 4.38, 21.2], [2.68, 2.74, 21.16], [1.34, 2.07, 21.8], [-4.03, 4.9, 21.75], [-2.69, 4.23, 7.44], [-2.69, 2.74, 7.22], [1.34, 6.56, 7.85], [1.34, 4.9, 7.92], [-4.03, 4.35, 9.54], [1.34, 7.09, 9.51], [-2.69, 2.19, 10.26], [2.69, 4.9, 10.27], [-2.69, 4.37, 11.82], [-2.69, 2.72, 11.82], [1.34, 6.55, 12.6], [1.34, 4.9, 12.6], [-4.03, 4.37, 14.15], [1.34, 7.08, 14.15], [2.69, 6.55, 14.93], [2.69, 4.9, 14.93], [-2.69, 4.37, 16.48], [-2.69, 2.72, 16.48], [1.34, 6.55, 17.26], [1.34, 4.9, 17.26], [-4.03, 4.38, 18.79], [1.34, 7.09, 18.81], [0.02, 6.53, 19.54], [0.02, 4.91, 19.6], [-2.7, 4.37, 21.14], [-2.68, 2.71, 21.15], [1.34, 6.52, 21.87], [1.34, 4.95, 22.01], [-0.0, 4.23, 7.44], [-0.0, 2.74, 7.22], [-1.35, 2.2, 7.85], [4.03, 4.9, 7.92], [-1.34, 4.35, 9.54], [-1.35, 2.72, 9.51], [-0.0, 2.19, 10.26], [-0.0, 0.54, 10.27], [-0.0, 4.37, 11.82], [-0.0, 2.72, 11.82], [-1.34, 2.18, 12.6], [4.03, 4.9, 12.6], [-1.34, 4.37, 14.15], [-1.34, 2.72, 14.15], [-0.0, 2.18, 14.93], [-0.0, 0.53, 14.93], [-0.0, 4.37, 16.48], [-0.0, 2.72, 16.48], [-1.34, 2.18, 17.26], [4.03, 4.9, 17.26], [-1.34, 4.37, 18.8], [-1.35, 2.72, 18.82], [2.68, 6.54, 19.54], [2.68, 4.9, 19.61], [0.02, 4.39, 21.2], [0.0, 2.74, 21.13], [-1.33, 2.09, 21.61], [4.04, 4.93, 21.86], [3.99, 4.44, 35.98], [0.89, 5.86, 35.79], [-1.62, 6.22, 35.1], [2.08, 4.11, 34.08], [-0.44, 4.53, 33.47], [-0.78, 8.0, 33.21], [2.21, 3.86, 31.35], [-0.82, 5.14, 31.13], [-0.66, 7.76, 30.53], [0.37, 3.46, 29.44], [0.54, 6.09, 28.83], [2.88, 2.98, 28.61], [0.51, 3.22, 26.78], [0.16, 6.66, 26.42], [2.98, 2.75, 25.89], [1.32, 4.98, 24.74], [-1.22, 5.33, 24.25], [3.81, 4.69, 24.11], [1.3, 2.26, 35.98], [-1.8, 3.68, 35.79], [-4.31, 4.03, 35.1], [-0.61, 1.92, 34.08], [2.25, 6.72, 33.47], [-3.47, 5.82, 33.21], [-0.48, 1.68, 31.35], [-3.51, 2.96, 31.13], [-3.34, 5.58, 30.53], [3.06, 5.64, 29.44], [-2.15, 3.9, 28.83], [0.19, 0.8, 28.6], [3.18, 5.39, 26.72], [-2.52, 4.53, 26.55], [0.37, 0.57, 25.87], [-1.36, 2.83, 24.97], [-3.81, 3.22, 24.13], [1.08, 2.43, 24.02]], "relaxed_positions_A": [[-0.0, 8.59, 7.44], [-0.0, 7.11, 7.22], [-1.35, 6.56, 7.85], [-1.35, 4.9, 7.92], [4.03, 4.35, 9.54], [-1.35, 7.09, 9.51], [-0.0, 6.56, 10.26], [0.0, 4.9, 10.27], [0.0, 8.73, 11.82], [0.0, 7.08, 11.82], [-1.34, 6.55, 12.6], [-1.34, 4.9, 12.6], [4.03, 4.37, 14.15], [-1.34, 7.08, 14.15], [0.0, 6.55, 14.93], [0.0, 4.9, 14.93], [0.0, 8.73, 16.48], [0.0, 7.08, 16.48], [-1.34, 6.55, 17.26], [-1.34, 4.9, 17.26], [4.03, 4.37, 18.82], [-1.35, 7.08, 18.82], [-2.7, 6.54, 19.57], [-2.68, 4.9, 19.56], [-5.36, 4.37, 21.18], [-0.0, 7.08, 21.17], [-1.35, 6.43, 21.65], [-1.35, 4.93, 21.83], [2.69, 4.23, 7.44], [2.69, 2.74, 7.22], [1.34, 2.2, 7.85], [-4.04, 4.9, 7.92], [1.34, 4.35, 9.54], [1.34, 2.72, 9.51], [2.69, 2.19, 10.26], [-2.69, 4.9, 10.27], [2.69, 4.37, 11.82], [2.69, 2.72, 11.82], [1.34, 2.18, 12.6], [-4.03, 4.9, 12.6], [1.34, 4.37, 14.15], [1.34, 2.72, 14.15], [-2.69, 6.55, 14.93], [-2.69, 4.9, 14.93], [2.69, 4.37, 16.48], [2.69, 2.72, 16.48], [1.34, 2.18, 17.26], [-4.03, 4.9, 17.26], [1.34, 4.37, 18.82], [1.35, 2.72, 18.81], [0.01, 2.17, 19.56], [-0.01, 0.54, 19.56], [2.67, 4.38, 21.23], [2.68, 2.73, 21.19], [1.34, 2.07, 21.85], [-4.03, 4.91, 21.8], [-2.69, 4.23, 7.44], [-2.69, 2.74, 7.22], [1.34, 6.56, 7.85], [1.34, 4.9, 7.92], [-4.03, 4.35, 9.54], [1.34, 7.09, 9.51], [-2.69, 2.19, 10.26], [2.69, 4.9, 10.27], [-2.69, 4.37, 11.82], [-2.69, 2.72, 11.82], [1.34, 6.55, 12.6], [1.34, 4.9, 12.6], [-4.03, 4.37, 14.15], [1.34, 7.08, 14.15], [2.69, 6.55, 14.93], [2.69, 4.9, 14.93], [-2.69, 4.37, 16.48], [-2.69, 2.72, 16.48], [1.34, 6.55, 17.26], [1.34, 4.9, 17.26], [-4.03, 4.38, 18.81], [1.34, 7.09, 18.81], [0.01, 6.54, 19.56], [0.01, 4.9, 19.59], [-2.7, 4.38, 21.19], [-2.69, 2.72, 21.16], [1.34, 6.48, 21.8], [1.34, 4.95, 21.95], [-0.0, 4.23, 7.44], [-0.0, 2.74, 7.22], [-1.35, 2.2, 7.85], [4.03, 4.9, 7.92], [-1.34, 4.35, 9.54], [-1.35, 2.72, 9.51], [-0.0, 2.19, 10.26], [0.0, 0.54, 10.27], [0.0, 4.37, 11.82], [0.0, 2.72, 11.82], [-1.34, 2.18, 12.6], [4.03, 4.9, 12.6], [-1.34, 4.37, 14.15], [-1.34, 2.72, 14.15], [0.0, 2.18, 14.93], [0.0, 0.53, 14.93], [0.0, 4.37, 16.48], [0.0, 2.72, 16.48], [-1.34, 2.18, 17.26], [4.03, 4.9, 17.26], [-1.34, 4.37, 18.82], [-1.34, 2.72, 18.82], [2.68, 6.54, 19.55], [2.68, 4.9, 19.59], [0.01, 4.38, 21.23], [0.01, 2.73, 21.16], [-1.34, 2.07, 21.62], [4.04, 4.93, 21.84], [3.95, 4.49, 36.32], [0.85, 5.91, 36.13], [-1.66, 6.27, 35.44], [2.04, 4.16, 34.42], [-0.48, 4.58, 33.8], [-0.83, 8.05, 33.55], [2.17, 3.91, 31.69], [-0.86, 5.19, 31.47], [-0.7, 7.81, 30.87], [0.33, 3.51, 29.77], [0.5, 6.14, 29.16], [2.84, 3.04, 28.95], [0.47, 3.28, 27.08], [0.14, 6.72, 26.75], [2.96, 2.81, 26.25], [1.3, 5.03, 25.1], [-1.22, 5.42, 24.59], [3.8, 4.66, 24.43], [1.26, 2.31, 36.32], [-1.84, 3.73, 36.13], [-4.35, 4.08, 35.44], [-0.65, 1.97, 34.42], [2.2, 6.77, 33.8], [-3.51, 5.87, 33.55], [-0.52, 1.73, 31.69], [-3.55, 3.01, 31.47], [-3.39, 5.63, 30.87], [3.02, 5.69, 29.77], [-2.19, 3.95, 29.16], [0.15, 0.86, 28.94], [3.16, 5.45, 27.02], [-2.57, 4.54, 26.83], [0.33, 0.62, 26.21], [-1.38, 2.87, 25.21], [-3.85, 3.23, 24.35], [1.09, 2.44, 24.28]], "largest_force_eV_per_A": 0.028}, "notes_on_the_results": {"warnings": ["TaAs₂ has few states at its Fermi level, which its faces, strain or doping can therefore move, and it's calculated without spin–orbit coupling."]}, "run_times": ["structure search with the learned potential PET-MAD and D3 (148 atoms): 427 s on 16 vCPUs (AMD EPYC).", "r²SCAN+rVV10 potentials and edges of a bulk crystal in our DFT code (4 atoms): 3 s on 16 vCPUs (AMD EPYC).", "HSE06 band edges of a bulk crystal in our DFT code (4 atoms): 4 s on 16 vCPUs (AMD EPYC).", "r²SCAN+rVV10 relaxation of a slab in our DFT code, 3 runs (36 to 148 atoms): 109 to 1,028 s each on 16 vCPUs (Intel Xeon).", "r²SCAN+rVV10 single point of a slab in our DFT code (148 atoms): 573 s on 60 vCPUs (Intel Xeon).", "r²SCAN+rVV10 single point of a slab in our DFT code, 2 runs (36 to 112 atoms): 230 to 339 s each on 16 vCPUs (AMD EPYC, Intel Xeon)."]}